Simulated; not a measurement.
{"title": "Diffusion of Na through Ti₂AlC, as an interstitial", "series": ["Guests in Ti₂AlC, between the sites", "Na in conducting carbides, between the sites"], "method": "Plane-wave PAW DFT in our DFT code, in a neutral periodic cell of the ideal crystal, of fixed size, at 0 K, with no zero-point energy or spin–orbit coupling. The learned potential PET-OMat-S 1.0 proposed starting structures, and gives none of the values. r²SCAN relaxed them with quicker settings: a 2×2×2 k-mesh, a smearing of 0.2 eV, coarser grids, larger cores for a host's late metals, and plane waves that fade out around 390 eV. r²SCAN's energies are single points at those structures, on a 6×6×5 mesh (interpolated from a coarser one) with that cutoff at 390 eV and a search for lower electronic and magnetic states, and are extrapolated from a smearing of 0.1 eV to none. PBEsol, RPBE and optB86b-vdW gave single points on the coarse mesh, with spin only where r²SCAN has moments and with those structures stretched to each one's own lattice, and take r²SCAN's correction for the mesh.", "search": "The potential found 24 forms and tried 85 paths between them. r²SCAN then made 19 relaxations, screened the saddles that could matter by single points, and made 24 climbing-image elastic bands, from bent starts. No saddle's vibrations were calculated. The search lets the guest push out a host atom that stays near, but adds no other defect to the ideal crystal. This is diffusion through the perfect lattice, while in a real film grain boundaries are often much faster.", "definitions": "The migration barrier is the highest saddle of the lowest path found on which the guest can travel without end, over the defect's lowest form. The highest saddle over the guest's own element is the solution energy plus the barrier. The guest comes from body-centred cubic Na. The host's formation energy takes its carbon from diamond. A relaxation volume is by how much the defect would swell the crystal at a fixed shape (which the bulk modulus also assumes), and directions are on the conventional cell's three axes.", "known_errors": "Interstitials' barriers in compounds haven't been checked against measurements. In tests, a final mesh 1.6 times as dense moved 9 barriers by 0.01 eV on average (0.4% of their size, and 0.03 eV at most), and 21 vacancies' formation energies by 0.03 eV on average (1.4% of their size, and 0.13 eV at most). Cells of twice the size moved 14 barriers by 0.09 eV on average (3.0% of their size, and 0.39 eV at most), and 12 vacancies' formation energies by 0.07 eV on average (2.3% of their size, and 0.29 eV at most). VASP in our DFT code's place moved 7 barriers by 0.01 eV on average (0.3% of their size, and 0.02 eV at most), and 4 vacancies' formation energies by 0.01 eV on average (0.3% of their size, and 0.02 eV at most). The search can miss a lower path or form. Of 53 routes that a test searched again, twice as hard and with other potentials, 4 ended with a saddle or a resting form over 0.1 eV lower, and 2 with one that much higher, by up to 23% of the barrier. ", "host": {"name": "Ti₂AlC", "structure": "layered MAX phase", "space_group": "P6_3/mmc (194)", "r²SCAN lattice constants, Å": [3.055, 3.055, 13.717], "r²SCAN bulk modulus, GPa": 147, "supercell": "128 sites, at least 12.22 Å from their images", "formation energy, eV per atom": {"r²SCAN": -0.83, "PBEsol": -0.77, "RPBE": -0.74, "optB86b-vdW": -0.77}, "r²SCAN mean Bader charges, e": {"Ti": 1.45, "Al": -0.82, "C": -2.07}}, "values": {"migration barrier, eV": {"r²SCAN": 0.24, "PBEsol": 0.18, "RPBE": 0.21, "optB86b-vdW": 0.15}, "solution energy, eV": {"r²SCAN": 3.49, "PBEsol": 3.55, "RPBE": 3.49, "optB86b-vdW": 3.46}, "highest saddle over the guest's own element, eV": {"r²SCAN": 3.73, "PBEsol": 3.73, "RPBE": 3.7, "optB86b-vdW": 3.62}, "directions": "That barrier is for travel within the (0 0 1) plane or any equivalent.", "migration barrier in all three dimensions (an upper bound), eV": {"r²SCAN": 7.45, "PBEsol": 7.46, "RPBE": 7.31, "optB86b-vdW": 7.21}, "agreement": "r²SCAN, PBEsol, RPBE and optB86b-vdW put the migration barrier from 0.15 to 0.24 eV, a spread of 38% of r²SCAN's value."}, "rates": {"about": "Each is log₁₀ of a rate in s⁻¹, as ν exp(−E/kT) with that functional's energy. ν is 1.3 THz, the frequency in a sine-shaped well of the limiting hop's r²SCAN height, length and mass. That leaves out the entropy and the number of equivalent hops, which can add two or more decades, and an error of 0.1 eV is 0.75 decades at 400 °C. Where the barrier is under a few kT, this law doesn't hold.", "one interstitial's passages over the highest saddle": {"100 °C": {"r²SCAN": 8.9, "PBEsol": 9.7, "RPBE": 9.3, "optB86b-vdW": 10.0}, "400 °C": {"r²SCAN": 10.3, "PBEsol": 10.8, "RPBE": 10.5, "optB86b-vdW": 11.0}, "800 °C": {"r²SCAN": 11.0, "PBEsol": 11.3, "RPBE": 11.1, "optB86b-vdW": 11.4}}}, "the lowest form, in r²SCAN": {"form": "The guest is on a site of Al, 0.07 Å from its centre. Empty or shared site: Al (3.0 Å from the guest). An atom of Al (3.4 Å from the guest) lies off the sites, 2.37 Å from an atom of Al. An atom of Al (3.5 Å from the guest) lies off the sites, 2.37 Å from an atom of Al.", "guest's nearest atoms' distances, Å": {"Ti": [2.9, 2.9, 2.93, 2.93, 2.98, 2.98], "Al": [3.06, 3.06, 3.1, 3.12, 3.22, 3.44, 3.47]}, "guest's moment, μB": 0.11, "relaxation volume, Å³": 19.1, "atoms around the guest (x y z from it, Å)": "Ti -1.50 0.94 -2.30; Ti -1.50 0.94 2.30; Ti 0.06 -1.79 2.32; Ti 0.06 -1.79 -2.32; Ti 1.62 0.94 2.32; Ti 1.62 0.94 -2.32; Al -0.92 2.91 0.00; Al -1.50 -2.67 0.00; Al 1.60 -2.65 0.00; Al 3.12 0.05 0.00; Al 1.75 2.70 0.00; Al -2.97 1.73 0.00; Al -3.41 -0.60 0.00"}, "the highest saddle, in r²SCAN": {"on a hop in which": "an atom of Al moves 3.15 Å, the guest moves 2.21 Å, an atom of Al moves 1.68 Å and an atom of Al moves 1.42 Å", "guest's nearest atoms' distances, Å": {"Al": [2.56, 2.77, 2.88, 3.04, 3.32], "Ti": [2.71, 2.71, 3.02, 3.02, 3.18, 3.18]}, "guest's moment, μB": 0.0, "relaxation volume, Å³": 18.7, "atoms around the guest (x y z from it, Å)": "Al 2.41 -0.88 0.00; Ti -1.07 0.82 -2.35; Ti -1.07 0.82 2.35; Al -2.77 -0.11 0.00; Al -1.08 2.67 0.00; Ti 0.55 -1.91 -2.27; Ti 0.55 -1.91 2.28; Al -1.08 -2.85 0.00; Ti 2.06 0.79 -2.29; Ti 2.06 0.79 2.29; Al 1.77 2.81 0.00"}, "path": {"about": "Energies here are r²SCAN's with the quicker settings, over form A, which is the lowest with the final ones. These hops can be repeated without end, and each round advances the guest by 2.65 Å along [1 2 0] on average.", "forms": {"A": {"energy, eV": 0.0, "form": "The guest is on a site of Al, 0.07 Å from its centre. Empty or shared site: Al (3.0 Å from the guest). An atom of Al (3.4 Å from the guest) lies off the sites, 2.37 Å from an atom of Al. An atom of Al (3.5 Å from the guest) lies off the sites, 2.37 Å from an atom of Al."}, "B": {"energy, eV": -0.02, "form": "The guest lies off the sites, 0.98 Å from the nearest. Empty or shared site: Al (1.0 Å from the guest). An atom of Al lies off the sites, 2.39 Å from the guest."}}, "hops": [{"from": "B", "to": "B", "in which": "the guest moves 1.45 Å and an atom of Al moves 1.13 Å", "top, eV": 0.02}, {"from": "B", "to": "A", "in which": "an atom of Al moves 3.15 Å, the guest moves 2.21 Å, an atom of Al moves 1.68 Å and an atom of Al moves 1.42 Å", "top, eV": 0.16}, {"from": "A", "to": "B", "in which": "an atom of Al moves 2.65 Å, the guest moves 2.09 Å, an atom of Al moves 1.77 Å and an atom of Al moves 1.37 Å", "top, eV": 0.16}]}, "run_times": ["r²SCAN relaxation of the perfect supercell, in our DFT code (128 atoms): 74 s on 16 vCPUs (AMD EPYC).", "r²SCAN single points at the full cutoff, on the fine mesh with a search for lower electronic states, and on the coarse mesh, in our DFT code (128 atoms): 352 s on 32 vCPUs (AMD EPYC).", "single points in PBEsol, RPBE, optB86b-vdW, in our DFT code (128 atoms): 175 s on 8 vCPUs (AMD EPYC).", "relaxations of a reference crystal or molecule in each functional, in our DFT code, 10 runs (1 to 8 atoms): 4 to 49 s each on 8 vCPUs (AMD EPYC, Intel Xeon).", "a search for forms and paths with the learned potential PET-OMat-S 1.0, which only proposes structures (129 atoms): 1,432 s on 8 vCPUs (AMD EPYC).", "a stretch of the search for the lowest path, which is many r²SCAN relaxations and elastic bands, in our DFT code (129 atoms): 878 s on one H100.", "r²SCAN single points at the full cutoff, on the fine mesh with a search for lower electronic states, and on the coarse mesh, in our DFT code, 6 runs (129 atoms): 33 to 70 s each on one H100.", "single points in PBEsol, RPBE, optB86b-vdW, in our DFT code (129 atoms): 97 s on one H100."]}